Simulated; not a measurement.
{"formula": "Zr6Si2P", "space_group": "P-62m", "property": "orbital make-up of the electronic states", "method": {"name": "r²SCAN, with Löwdin's projections of the states", "program": "our DFT code", "known_error": "In our tests on 61 crystals, our DFT code and VASP agreed within 0.05 eV on a centre and 1 point on a share nine times in ten, but another choice of orbitals often changes a share by 10 to 60% of itself, and typically moves a centre by 0.1 eV, or by 0.3 for an early metal's d and 0.7 for a metal's p."}, "notes": ["Our DFT code projects the states on free atoms' orbitals, made orthogonal by Löwdin's method, and our own script averages over energy, so counts and shares are approximate.", "A shell's centre is the mean energy of the middle 80% of its filled states, over all its element's atoms, and its marks are the means around their 10% and 90% points. Its count includes its share of the bonds, so a formally empty shell has one too.", "Energies are from the Fermi level, and states are counted down to −17 eV. A shell may have gaps between its marks, so its centre is a mean and needn't be a level. Weight in a distant band can pull a mark far out, and the centre too.", "Densities of states are of both spins, and are converged to about 5%, except beside narrow peaks and in dips. Those at the Fermi level are averaged over about 0.1 eV, so beside a steep edge they take in its tail.", "The rest of the states lies in shells that aren't named, such as most elements' outer s, or in no orbital, as between the atoms. Most metals' empty p shells aren't projected on, so their neighbours' counts and shares take in part of that weight."], "structure": {"cell": {"a": 7.31, "c": 3.771}, "sites": [["Zr", "3f", 0.2542, 0, 0], ["Zr", "3g", 0.5964, 0, 0.5], ["Si", "2c", "1/3", "2/3", 0], ["P", "1b", 0, 0, 0.5]], "relaxed_in": "r²SCAN", "starting_structure": "a guess, made by putting other elements into a structure that a learned potential had relaxed, and scaling its cell"}, "values": {"filled_shells": {"Zr 4d": {"electrons_per_atom": 3.1, "centre_eV": -1.8, "lower_mark_eV": -5.3, "upper_mark_eV": -0.5}, "Si 3p": {"electrons_per_atom": 3.1, "centre_eV": -2.66, "lower_mark_eV": -4.1, "upper_mark_eV": -1.1}, "P 3p": {"electrons_per_atom": 3.7, "centre_eV": -4.3, "lower_mark_eV": -5.1, "upper_mark_eV": -2.5}}, "states_at_the_fermi_level_per_eV_per_atom": 0.26, "mean_states_per_eV_per_atom_in_ranges_from_the_fermi_level": {"−1.5 to 0 eV": 0.96, "−0.3 to 0 eV": 0.34, "0 to 0.3 eV": 0.3, "0 to 1.5 eV": 0.64}, "shares_at_the_fermi_level_percent": {"Zr 4d": 84, "Si 3p": 8, "P 3p": 1, "the rest": 6}, "states_at_the_fermi_level_per_eV_per_atom_of_its_element": {"Zr 4d": 0.33, "Si 3p": 0.096, "P 3p": 0.024}}, "ground_state": {"method": "r²SCAN", "program": "our DFT code", "energy_above_hull_meV_per_atom": 17, "magnetic_order": "none"}, "notes_on_the_results": {"notes": ["Within 1.5 eV of the Fermi level the density of states, per eV and atom and averaged over about 0.1 eV, is highest (1.41) at −1.05 eV. It stays above half of that from −1.43 to −0.33 eV. Within 1.5 eV of the Fermi level it is lowest (0.26) at the Fermi level."]}, "run_times": {"this_property": ["Our DFT code, r²SCAN single point with density of states (9 atoms, 360 k-points, 2,057-point k-mesh for the density of states): 18 s on 16 vCPUs (AMD EPYC)."]}}